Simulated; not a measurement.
{"material": "I-42m Cu₂CdSnTe₄(101) on P2₁/c Ba₂TiO₄(010)", "family": "junctions of semiconductors and insulators", "design": {"substrate": "Ba2TiO4", "film": "Cu2CdSnTe4", "fit": 1}, "method": "One abrupt interface between two stoichiometric slabs in vacuum, at 0 K, with the film strained to the substrate. Indices are on the axes of each space group's standard setting. Each crystal was relaxed beforehand in r²SCAN+rVV10 in VASP. The learned potential PET-MAD ranked its faces and endings, and with D3 chose the arrangement, and but for magnetic metals and some other magnets set the film's thinning and inner displacements and each slab's far face, which DFT holds as they are. r²SCAN+rVV10 in our DFT code (PAW, 480 eV, dipole correction) relaxed up to 6 Å on each side of the interface, and the same atoms of each slab alone, for up to three pairs of endings. The values are those of the pair with the highest work of separation less the cost of its two cuts, which is the potential's less what the bare slabs gain in DFT. Band edges are those of the unstrained bulk crystals in HSE06, plus any spin–orbit shift from r²SCAN in VASP, lined up by the atoms' potentials in each slab's middle, and followed to the interface along any field there.", "check_against_measurements": {"summary": "The valence offsets were compared with published measurements on 103 pairs, whatever face was measured, and the conduction offsets on 40, many of them derived from measured gaps. They were 0.91 and 0.93 eV off (root mean square). Half of the valence offsets were within 0.38 eV, but 19 missed by over 1 eV, and the worst by 3.9 eV. Sorted afterwards, those with a face that is said to be made neutral by a partly filled plane, or with a warning of a field, did no better than predicting no change, and those with a gap of over 6 eV were about 1.2 eV off. The work and the dipole are unchecked. About a fifth of the library was added after this comparison: most of its magnets, ordered alloys and semimetals, every crystal of over 24 atoms, and those with Pr, Nd or a noble gas.", "properties": {"valence offset": {"bar": "missed, with a mean error in a change of 0.92 eV, against a bar of 0.35 and 1.76 for predicting no change", "least_change_taken_as_resolved": "0.95 eV"}, "conduction offset": {"bar": "missed, with a mean error in a change of 0.70 eV, against a bar of 0.35 and 1.42 for predicting no change", "least_change_taken_as_resolved": "0.95 eV"}}}, "known_limit": "Our DFT code often warns that a k-mesh, which is shifted off Γ, lacks the crystal's symmetry. For 107 bulk crystals with that warning, the HSE06 gaps were within 0.1 eV of VASP's. Its effect on the slabs is untested.", "warnings": ["Spin–orbit coupling may close or invert Cu₂CdSnTe₄'s gap, which these edges don't allow for, so they may be out by a few tenths of an eV.", "Only those faces of Ba₂TiO₄ that have small cells were tried, so it may have one of lower energy.", "Nothing tests how far the two crystals would react in time, or whether this interface could be grown. Other faces, endings or oxygen contents can give very different values."], "caution": "Some of these results are doubtful; see the notes after them.", "substrate": {"formula": "Ba2TiO4", "space_group": "P2_1/c", "lattice_lengths_A": [6.095, 7.654, 11.82], "face": "(010)", "cells_in_the_ending": 1, "outer_planes_before_relaxing": "BaO, BaO₂ at 1.4 Å, TiO at 1.8 Å, TiO at 2.2 Å (the cut goes through a plane of Ba₂O₂, and leaves it partly filled, with BaO)", "on_the_relaxed_bare_face": "each element's outermost atom lies at a depth of 0.0 Å for O, 0.1 Å for Ba and 1.6 Å for Ti", "hse06_gap_eV": 5.76, "r2scan_rvv10_gap_without_spin_orbit_coupling_eV": 4.77, "spin_orbit_coupling_included": true, "bare_ionisation_energy_eV": 5.32, "bare_electron_affinity_eV": -0.44}, "film": {"formula": "Cu2CdSnTe4", "space_group": "I-42m", "lattice_lengths_A": [6.214, 6.214, 12.35], "face": "(101)", "cells_in_the_ending": 1, "outer_planes_before_relaxing": "Te, Sn at 0.6 Å, Te at 1.2 Å, Cu at 2.0 Å", "on_the_relaxed_bare_face": "each element's outermost atom lies at a depth of 0.0 Å for Te, 0.5 Å for Sn, 1.9 Å for Cu and 3.4 Å for Cd", "note": "The lattice lengths are the unstrained crystal's, and the bare levels the strained film's.", "hse06_gap_eV": 0.51, "r2scan_rvv10_gap_without_spin_orbit_coupling_eV": 0.17, "spin_orbit_coupling_included": true, "bare_ionisation_energy_eV": 5.31, "bare_electron_affinity_eV": 4.8}, "fit": "3 cells of Cu₂CdSnTe₄(101) on 2 of Ba₂TiO₄(010), with [010] along [100], in 127.7 Å² and 236 atoms; the film is strained by +4.2% and −4.9% in the plane and +0.8% along its normal", "values": {"valence_offset_eV": 2.24, "conduction_offset_eV": -3.02, "work_of_separation_J_per_m2": 0.63, "shortest_distance_across_A": 2.02, "interface_dipole_eV": 2.22, "alignment": "straddling (type I), with the lower conduction edge in Cu₂CdSnTe₄ and the higher valence edge in Cu₂CdSnTe₄"}, "standard_errors": {}, "definitions": {"valence_offset_eV": "The film's valence edge less the substrate's.", "conduction_offset_eV": "The film's conduction edge less the substrate's.", "work_of_separation_J_per_m2": "The energy to part the interface into two relaxed slabs, with the film still strained.", "shortest_distance_across_A": "The shortest distance between an atom of the substrate and one of the film.", "interface_dipole_eV": "How far joining raises the film's levels against the substrate's, from where a common vacuum level puts them."}, "search": ["the learned potential PET-MAD, with D3's dispersion, relaxed 32 placings of 2 pairs of endings, and has a work of separation of 0.67 J/m² for this one", "Ba₂TiO₄ ends, before relaxing and in one cell of its face, in BaO, BaO₂ at 1.4 Å, TiO at 1.8 Å, TiO at 2.2 Å (the cut goes through a plane of Ba₂O₂, and leaves it partly filled, with BaO)", "Cu₂CdSnTe₄ ends, before relaxing and in one cell of its face, in Te, Sn at 0.6 Å, Te at 1.2 Å, Cu at 2.0 Å"], "other_endings": ["in the same DFT with Cu₂CdSnTe₄ ending in Cu, Te at 0.8 Å, Cd at 1.4 Å, Te at 2.0 Å, which ranks 0.11 J/m² behind: valence offset +1.66 eV, conduction offset −3.59 eV, dipole +1.62 eV and work of separation 0.54 J/m², with a bare ionisation energy of 5.28 eV for Cu₂CdSnTe₄ and Cu–O nearest across (its joined cell's furthest atom, of Cu, moved 1.71 Å; less sure, for next to no gap in the joined cell, states deep in a bare slab's gap, a rearranged joined cell and a rearranged bare slab)"], "bonding": "shortest distance across 2.02 Å (Te–O, the film's atom first); contacts within 1.17 times their covalent radii and 0.7 Å of both atoms' shortest: Te–O 0.8 per nm² at 2.02 Å, Sn–O 0.8 per nm² at 2.04 Å, Te–Ba 4.7 per nm² at 3.42–3.89 Å, Sn–Ba 1.6 per nm² at 3.42–3.98 Å, Cu–Ba 0.8 per nm² at 3.91 Å", "structure": {"cell_A": [[6.096, 0.0, 0.0], [-1.252, 20.957, 0.0], [0.0, 0.0, 56.0]], "symbols": "O Ba Ba O O Ti O O Ti O O Ba O Ba Ba O Ba O O Ti O O Ti O O Ba O Ba Ba O Ba O O Ti O O Ti O O Ba O Ba Ba O Ba O O Ti O O Ti O O Ba O Ba Ba O Ba O O Ti O O Ti O O Ba Ba O O Ba Ba O O Ti O O Ti O O Ba O Ba Ba O Ba O O Ti O O Ti O O Ba O Ba Ba O Ba O O Ti O O Ti O O Ba O Ba Ba O Ba O O Ti O O Ti O O Ba O Ba Ba O Ba O O Ti O O Ti O O Ba Ba O Cu Te Cd Te Cu Te Sn Te Cu Te Cd Te Cu Te Sn Te Cu Te Cd Te Cu Te Sn Te Cu Te Cd Te Cu Te Sn Te Cu Te Cd Te Cu Te Sn Te Cu Te Cd Te Cu Te Sn Te Cu Te Cd Te Cu Te Sn Te Cu Te Cd Te Cu Te Sn Te Cu Te Cd Te Cu Te Sn Te Cu Te Cd Te Cu Te Sn Te Cu Te Cd Te Cu Te Sn Te Cu Te Cd Te Cu Te Sn Te", "substrate_atoms": 140, "positions_from_the_learned_potential_A": [[0.39, 10.22, 7.11], [1.24, 2.2, 7.18], [1.26, 6.39, 8.3], [2.53, 4.06, 8.36], [4.89, 5.83, 8.51], [0.96, 9.76, 8.72], [5.38, 2.82, 8.6], [2.45, 8.73, 8.95], [4.25, 4.24, 9.02], [2.01, 0.94, 9.42], [-0.35, 9.04, 9.76], [4.63, 0.5, 9.65], [1.39, 5.98, 10.75], [1.42, 3.17, 10.84], [4.06, 7.26, 10.71], [4.08, 4.38, 10.82], [0.89, 9.66, 12.07], [5.98, 1.44, 12.16], [3.54, 9.71, 12.2], [1.1, 6.11, 12.51], [3.05, 1.96, 12.62], [-0.31, 7.2, 12.86], [4.46, 0.87, 12.97], [0.79, 4.47, 13.27], [2.63, 6.69, 13.31], [4.2, 4.45, 13.45], [0.73, 9.77, 14.57], [1.25, 2.08, 14.65], [4.22, 8.4, 14.66], [4.74, 0.71, 14.74], [1.27, 6.03, 15.86], [2.84, 3.79, 15.99], [4.68, 6.01, 16.04], [1.01, 9.61, 16.34], [5.78, 3.28, 16.45], [2.42, 8.52, 16.69], [4.37, 4.37, 16.79], [1.94, 0.77, 17.1], [-0.52, 9.03, 17.14], [4.63, 0.79, 17.27], [1.38, 5.95, 18.4], [1.48, 3.16, 18.48], [3.99, 7.32, 18.48], [4.09, 4.53, 18.56], [0.84, 9.69, 19.69], [5.99, 1.45, 19.82], [3.53, 9.71, 19.86], [1.1, 6.11, 20.17], [3.05, 1.96, 20.27], [-0.32, 7.19, 20.49], [4.46, 0.87, 20.62], [0.79, 4.48, 20.92], [2.62, 6.65, 20.99], [4.25, 4.38, 21.06], [0.78, 9.67, 22.19], [1.32, 1.97, 22.37], [4.15, 8.43, 22.26], [4.74, 0.78, 22.38], [1.29, 5.73, 23.45], [3.02, 3.76, 23.45], [4.75, 6.01, 23.72], [0.97, 9.46, 23.98], [5.86, 3.41, 24.03], [2.16, 8.06, 24.3], [4.42, 4.36, 24.39], [2.16, 0.64, 24.54], [5.35, 9.15, 24.58], [4.6, 1.05, 24.92], [4.07, 7.41, 25.86], [4.06, 4.54, 26.21], [-0.24, 20.7, 7.11], [0.62, 12.68, 7.18], [0.63, 16.87, 8.3], [1.91, 14.53, 8.36], [4.26, 16.31, 8.51], [0.34, 20.24, 8.72], [4.75, 13.3, 8.6], [1.82, 19.21, 8.95], [3.62, 14.72, 9.02], [1.38, 11.41, 9.42], [-0.97, 19.52, 9.76], [4.01, 10.97, 9.65], [0.76, 16.46, 10.75], [0.79, 13.65, 10.84], [3.44, 17.74, 10.71], [3.46, 14.86, 10.82], [0.26, 20.14, 12.07], [5.35, 11.92, 12.16], [2.91, 20.19, 12.2], [0.47, 16.58, 12.51], [2.42, 12.44, 12.62], [-0.94, 17.68, 12.86], [3.83, 11.34, 12.97], [0.17, 14.95, 13.27], [2.0, 17.17, 13.31], [3.58, 14.92, 13.45], [0.11, 20.25, 14.57], [0.63, 12.56, 14.65], [3.59, 18.88, 14.66], [4.11, 11.19, 14.74], [0.64, 16.51, 15.86], [2.21, 14.26, 15.99], [4.05, 16.49, 16.04], [0.39, 20.09, 16.34], [5.16, 13.76, 16.45], [1.8, 19.0, 16.69], [3.75, 14.85, 16.79], [1.32, 11.25, 17.1], [-1.15, 19.5, 17.14], [4.0, 11.27, 17.27], [0.75, 16.43, 18.4], [0.86, 13.64, 18.48], [3.36, 17.8, 18.48], [3.47, 15.01, 18.56], [0.22, 20.16, 19.69], [5.37, 11.93, 19.82], [2.9, 20.19, 19.86], [0.47, 16.58, 20.17], [2.42, 12.44, 20.27], [-0.93, 17.68, 20.49], [3.84, 11.36, 20.61], [0.14, 14.96, 20.97], [2.02, 17.15, 20.93], [3.58, 14.94, 21.15], [0.12, 20.21, 22.2], [0.69, 12.52, 22.44], [3.5, 18.89, 22.31], [4.18, 11.28, 22.37], [0.54, 16.3, 23.77], [2.32, 14.36, 23.54], [4.03, 16.6, 23.92], [0.32, 20.0, 23.99], [5.01, 14.02, 24.49], [1.54, 18.65, 24.24], [3.54, 15.03, 24.67], [1.53, 11.06, 24.51], [4.69, 19.77, 24.6], [4.06, 11.51, 24.89], [3.38, 18.26, 26.11], [2.7, 15.61, 26.3], [3.15, 2.97, 47.76], [2.81, 18.43, 48.89], [4.5, 19.99, 47.41], [5.19, 1.82, 46.98], [0.92, 3.78, 46.52], [0.5, 19.6, 45.55], [3.44, 0.89, 44.99], [2.15, 3.25, 44.32], [-1.08, 19.03, 43.56], [4.89, 0.07, 42.74], [0.54, 2.27, 42.22], [0.42, 18.61, 41.52], [2.07, 20.47, 40.78], [1.98, 1.52, 39.92], [3.71, 3.7, 39.4], [3.59, 20.02, 38.75], [0.41, 0.9, 37.97], [5.13, 2.89, 37.15], [1.97, 19.06, 36.63], [1.91, 0.48, 35.93], [3.56, 2.34, 35.19], [3.42, 18.31, 34.33], [-0.94, 20.49, 33.81], [5.08, 1.88, 33.16], [0.7, 3.65, 32.35], [0.48, 19.68, 31.51], [3.5, 0.97, 30.87], [2.08, 3.37, 30.18], [-1.1, 19.02, 29.51], [5.03, 0.2, 28.61], [1.02, 2.12, 27.78], [0.35, 18.13, 27.59], [0.7, 9.95, 47.76], [1.61, 4.46, 48.89], [3.31, 6.02, 47.41], [2.74, 8.81, 46.98], [4.57, 10.76, 46.52], [5.4, 5.63, 45.55], [0.99, 7.88, 44.99], [-0.3, 10.24, 44.32], [3.81, 5.06, 43.56], [2.44, 7.05, 42.74], [4.18, 9.25, 42.22], [5.32, 4.64, 41.52], [0.87, 6.5, 40.78], [-0.47, 8.51, 39.92], [1.27, 10.69, 39.4], [2.39, 6.05, 38.75], [4.06, 7.88, 37.97], [2.68, 9.88, 37.15], [0.78, 5.09, 36.63], [5.56, 7.46, 35.93], [1.11, 9.32, 35.19], [2.22, 4.34, 34.33], [3.96, 6.52, 33.81], [2.63, 8.87, 33.16], [4.18, 10.77, 32.49], [5.38, 5.64, 31.59], [1.01, 7.79, 31.1], [-0.21, 10.26, 30.71], [3.84, 5.24, 29.55], [2.64, 7.45, 28.91], [4.6, 9.6, 28.37], [5.49, 4.61, 27.68], [4.35, 16.94, 47.76], [5.26, 11.45, 48.89], [0.86, 13.0, 47.41], [0.29, 15.79, 46.98], [2.12, 17.75, 46.52], [2.95, 12.61, 45.55], [4.63, 14.86, 44.99], [3.35, 17.22, 44.32], [1.36, 12.05, 43.56], [-0.01, 14.04, 42.74], [1.73, 16.24, 42.22], [2.87, 11.62, 41.52], [4.52, 13.49, 40.78], [3.18, 15.49, 39.92], [4.91, 17.67, 39.4], [-0.06, 13.03, 38.75], [1.61, 14.87, 37.97], [0.24, 16.86, 37.15], [4.42, 12.07, 36.63], [3.11, 14.45, 35.93], [4.76, 16.31, 35.19], [-0.23, 11.33, 34.33], [1.51, 13.51, 33.81], [0.18, 15.85, 33.16], [1.88, 17.66, 32.28], [2.93, 12.78, 31.6], [4.81, 14.89, 30.91], [3.3, 17.12, 30.19], [1.18, 12.19, 29.82], [-0.35, 13.73, 28.47], [1.7, 15.73, 28.11], [3.11, 11.99, 28.16]], "relaxed_positions_A": [[0.39, 10.22, 7.11], [1.24, 2.2, 7.18], [1.26, 6.39, 8.3], [2.53, 4.06, 8.36], [4.89, 5.83, 8.51], [0.96, 9.76, 8.72], [5.38, 2.82, 8.6], [2.45, 8.73, 8.95], [4.25, 4.24, 9.02], [2.01, 0.94, 9.42], [-0.35, 9.04, 9.76], [4.63, 0.5, 9.65], [1.39, 5.98, 10.75], [1.42, 3.17, 10.84], [4.06, 7.26, 10.71], [4.08, 4.38, 10.82], [0.89, 9.66, 12.07], [5.98, 1.44, 12.16], [3.54, 9.71, 12.2], [1.1, 6.11, 12.51], [3.05, 1.96, 12.62], [-0.31, 7.2, 12.86], [4.46, 0.87, 12.97], [0.79, 4.47, 13.27], [2.63, 6.69, 13.31], [4.2, 4.45, 13.45], [0.73, 9.77, 14.57], [1.25, 2.08, 14.65], [4.22, 8.4, 14.66], [4.74, 0.71, 14.74], [1.27, 6.03, 15.86], [2.84, 3.79, 15.99], [4.68, 6.01, 16.04], [1.01, 9.61, 16.34], [5.78, 3.28, 16.45], [2.42, 8.52, 16.69], [4.37, 4.37, 16.79], [1.94, 0.77, 17.1], [-0.52, 9.03, 17.14], [4.63, 0.79, 17.27], [1.38, 5.95, 18.4], [1.48, 3.16, 18.48], [3.99, 7.32, 18.48], [4.09, 4.53, 18.56], [0.84, 9.69, 19.69], [5.99, 1.45, 19.82], [3.53, 9.71, 19.86], [1.1, 6.11, 20.17], [3.05, 1.96, 20.27], [-0.32, 7.18, 20.51], [4.46, 0.87, 20.61], [0.81, 4.47, 20.93], [2.62, 6.65, 20.99], [4.25, 4.38, 21.05], [0.79, 9.66, 22.22], [1.34, 1.98, 22.36], [4.17, 8.44, 22.26], [4.74, 0.78, 22.37], [1.32, 5.76, 23.4], [3.04, 3.78, 23.48], [4.77, 6.04, 23.74], [1.0, 9.48, 24.0], [5.87, 3.43, 24.01], [2.2, 8.09, 24.32], [4.45, 4.39, 24.4], [2.16, 0.65, 24.55], [5.38, 9.19, 24.62], [4.61, 1.07, 24.88], [4.12, 7.44, 25.86], [4.16, 4.57, 26.25], [-0.24, 20.7, 7.11], [0.62, 12.68, 7.18], [0.63, 16.87, 8.3], [1.91, 14.53, 8.36], [4.26, 16.31, 8.51], [0.34, 20.24, 8.72], [4.75, 13.3, 8.6], [1.82, 19.21, 8.95], [3.62, 14.72, 9.02], [1.38, 11.41, 9.42], [-0.97, 19.52, 9.76], [4.01, 10.97, 9.65], [0.76, 16.46, 10.75], [0.79, 13.65, 10.84], [3.44, 17.74, 10.71], [3.46, 14.86, 10.82], [0.26, 20.14, 12.07], [5.35, 11.92, 12.16], [2.91, 20.19, 12.2], [0.47, 16.58, 12.51], [2.42, 12.44, 12.62], [-0.94, 17.68, 12.86], [3.83, 11.34, 12.97], [0.17, 14.95, 13.27], [2.0, 17.17, 13.31], [3.58, 14.92, 13.45], [0.11, 20.25, 14.57], [0.63, 12.56, 14.65], [3.59, 18.88, 14.66], [4.11, 11.19, 14.74], [0.64, 16.51, 15.86], [2.21, 14.26, 15.99], [4.05, 16.49, 16.04], [0.39, 20.09, 16.34], [5.16, 13.76, 16.45], [1.8, 19.0, 16.69], [3.75, 14.85, 16.79], [1.32, 11.25, 17.1], [-1.15, 19.5, 17.14], [4.0, 11.27, 17.27], [0.75, 16.43, 18.4], [0.86, 13.64, 18.48], [3.36, 17.8, 18.48], [3.47, 15.01, 18.56], [0.22, 20.16, 19.69], [5.37, 11.93, 19.82], [2.9, 20.19, 19.86], [0.47, 16.58, 20.17], [2.42, 12.44, 20.27], [-0.95, 17.66, 20.52], [3.84, 11.36, 20.61], [0.16, 14.96, 20.98], [2.01, 17.15, 20.95], [3.58, 14.95, 21.13], [0.14, 20.21, 22.21], [0.72, 12.51, 22.4], [3.48, 18.91, 22.3], [4.18, 11.29, 22.36], [0.53, 16.31, 23.61], [2.32, 14.38, 23.56], [4.02, 16.62, 23.94], [0.32, 20.0, 24.0], [5.0, 14.05, 24.49], [1.55, 18.65, 24.25], [3.54, 15.05, 24.69], [1.56, 11.09, 24.49], [4.69, 19.79, 24.59], [4.09, 11.55, 24.87], [3.39, 18.27, 26.07], [2.74, 15.63, 26.37], [3.14, 2.92, 47.8], [2.8, 18.38, 48.93], [4.49, 19.94, 47.45], [5.18, 1.77, 47.02], [0.91, 3.73, 46.55], [0.49, 19.55, 45.58], [3.43, 0.84, 45.02], [2.14, 3.2, 44.36], [-1.09, 18.98, 43.6], [4.88, 0.02, 42.78], [0.53, 2.22, 42.26], [0.41, 18.56, 41.56], [2.06, 20.42, 40.81], [1.97, 1.47, 39.96], [3.7, 3.65, 39.44], [3.58, 19.97, 38.79], [0.4, 0.85, 38.01], [5.12, 2.84, 37.19], [1.96, 19.01, 36.67], [1.9, 0.43, 35.96], [3.55, 2.29, 35.22], [3.41, 18.26, 34.37], [-0.95, 20.44, 33.85], [5.07, 1.83, 33.19], [0.67, 3.6, 32.39], [0.45, 19.63, 31.54], [3.5, 0.92, 30.91], [2.06, 3.28, 30.25], [-1.15, 19.0, 29.58], [5.01, 0.16, 28.64], [1.0, 2.07, 27.82], [0.37, 18.25, 27.67], [0.69, 9.9, 47.8], [1.6, 4.41, 48.93], [3.3, 5.97, 47.45], [2.73, 8.76, 47.02], [4.56, 10.71, 46.55], [5.39, 5.58, 45.58], [0.98, 7.83, 45.02], [-0.3, 10.19, 44.36], [3.8, 5.01, 43.6], [2.43, 7.0, 42.78], [4.17, 9.2, 42.26], [5.31, 4.59, 41.56], [0.86, 6.45, 40.81], [-0.48, 8.46, 39.96], [1.26, 10.64, 39.44], [2.38, 6.0, 38.79], [4.05, 7.83, 38.01], [2.67, 9.83, 37.19], [0.77, 5.04, 36.67], [5.55, 7.41, 35.96], [1.1, 9.28, 35.22], [2.21, 4.29, 34.37], [3.95, 6.47, 33.85], [2.62, 8.82, 33.19], [4.15, 10.75, 32.54], [5.35, 5.57, 31.62], [0.99, 7.72, 31.18], [-0.24, 10.21, 30.75], [3.77, 5.16, 29.62], [2.53, 7.32, 28.91], [4.36, 9.55, 28.54], [5.46, 4.59, 27.79], [4.34, 16.89, 47.8], [5.25, 11.4, 48.93], [0.85, 12.96, 47.45], [0.28, 15.74, 47.02], [2.11, 17.7, 46.55], [2.94, 12.57, 45.58], [4.62, 14.81, 45.02], [3.34, 17.17, 44.36], [1.36, 12.0, 43.6], [-0.02, 13.99, 42.78], [1.72, 16.19, 42.26], [2.86, 11.57, 41.56], [4.51, 13.44, 40.81], [3.17, 15.44, 39.96], [4.9, 17.62, 39.44], [-0.07, 12.98, 38.79], [1.6, 14.82, 38.01], [0.23, 16.81, 37.19], [4.41, 12.02, 36.67], [3.1, 14.4, 35.96], [4.75, 16.26, 35.22], [-0.24, 11.28, 34.37], [1.5, 13.46, 33.85], [0.17, 15.8, 33.19], [1.85, 17.62, 32.32], [2.93, 12.75, 31.6], [4.85, 14.84, 30.93], [3.3, 17.06, 30.24], [1.11, 12.16, 29.9], [-0.22, 13.81, 28.49], [1.7, 15.85, 28.11], [2.85, 11.79, 28.09]], "largest_force_eV_per_A": 0.04}, "notes_on_the_results": {"warnings": ["Ba₂TiO₄'s bare levels, and so the dipole, are those of its partly filled plane, and may be far from a real surface's. So may the line-up, where the crystals hardly bond.", "The slab of Cu₂CdSnTe₄ carries a field, by which its levels are put 0.18 eV higher at the interface than in its middle. The values are less sure for that.", "Alone, the slab of Cu₂CdSnTe₄ has states deep in its gap, as a face that isn't fully reconstructed does. Its bare levels, the dipole and the work may therefore be far from a real surface's, and so may the line-up where the crystals hardly bond.", "The joined cell has next to no gap in r²SCAN, so the offsets depend on how the states there are filled."]}, "run_times": ["structure search with the learned potential PET-MAD and D3 (236 atoms): 709 s on 16 vCPUs (AMD EPYC).", "r²SCAN+rVV10 potentials and edges of a bulk crystal in our DFT code, 2 runs (8 to 28 atoms): 8 to 15 s each on 16 vCPUs (AMD EPYC).", "HSE06 band edges of a bulk crystal in our DFT code (28 atoms): 9 s on 60 vCPUs (AMD EPYC).", "HSE06 band edges of a bulk crystal in our DFT code (8 atoms): 22 s on 16 vCPUs (Intel Xeon).", "r²SCAN+rVV10 relaxation of a slab in our DFT code, 2 runs (236 atoms): 3,020 to 3,332 s each on 60 vCPUs (Intel Xeon).", "r²SCAN+rVV10 single point of a slab in our DFT code, 2 runs (236 atoms): 872 to 1,181 s each on 60 vCPUs (Intel Xeon).", "r²SCAN+rVV10 relaxation of a slab in our DFT code, 3 runs (96 to 140 atoms): 325 to 453 s each on 16 vCPUs (Intel Xeon).", "r²SCAN+rVV10 single point of a slab in our DFT code, 3 runs (96 to 140 atoms): 181 to 214 s each on 16 vCPUs (Intel Xeon)."]}